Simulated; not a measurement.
{"formula": "LaPd9Cu3", "space_group": "C2/m", "property": "Bader charges", "method": {"name": "r²SCAN, with Bader's analysis of the density", "program": "our DFT code", "known_error": "In our tests on over 100 crystals, our DFT code's and VASP's mean charges of an element differed by 0.01 e in the median, and by about 0.3 e at most, in perchlorates, where our DFT code's match a calculation with all the electrons."}, "notes": ["Sites are numbered by element in the order of the structure's list, and are given only where an element's atoms differ by 0.05 e or more.", "A Bader charge is not an oxidation state: in a salt it's usually smaller, and in an alloy it also counts how the atoms share the space.", "Our own script averages the atoms' charges, and gives any maximum of the density on a bond between two like atoms of a non-metal or metalloid to those atoms.", "Electrons between the atoms, as in an electride, count as an atom's unless the density has a maximum there."], "structure": {"cell": {"a": 5.037, "b": 12.738, "c": 6.735, "beta": 110.37}, "sites": [["La", "2a", 0, 0, 0], ["Pd", "2c", 0, 0, 0.5], ["Pd", "8j", 0.1012, 0.3882, 0.2177], ["Pd", "8j", 0.1642, 0.1779, 0.3441], ["Cu", "2d", 0, 0.5, 0.5], ["Cu", "4e", 0.25, 0.25, 0]], "relaxed_in": "r²SCAN", "starting_structure": "a guess, made by putting other elements into another crystal's structure, and relaxing or resizing it with learned potentials"}, "values": {"mean_charges_e": {"La": 1.69, "Pd": -0.24, "Cu": 0.17}, "charges_of_unlike_sites_e": {"Pd1": -0.24, "Pd2": -0.31, "Pd3": -0.18}, "mean_basin_volumes_Å3": {"La": 19.6, "Pd": 16.5, "Cu": 11.5}}, "ground_state": {"method": "r²SCAN", "program": "our DFT code", "energy_above_hull_meV_per_atom": 9, "magnetic_order": "none"}, "run_times": {"this_property": ["Our DFT code, r²SCAN single point with Bader charges (13 atoms, 450 k-points): 38 s on 16 vCPUs (Intel Xeon)."]}}